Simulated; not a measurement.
{"reaction": "Ru(EtCp)2 + N2H4 → Ru(NH2NH)(EtCp) + EtCpH", "what": "Protolysis in the gas: the NH2NH of N2H4 takes the place of EtCp on Ru, and that leaves with its H.", "abbreviations": {"EtCpH": "1-ethylcyclopentadiene, C7H10", "EtCp": "ethylcyclopentadienyl, C7H9"}, "about": "One reaction of two uncharged molecules in the gas. The first is a precursor for atomic layer or chemical vapour deposition, a fragment of one or the product of its earlier exchanges, and the other a co-reactant, etchant, by-product or radical that it may meet. Such reactions run where doses overlap, and are only analogues of those on a surface. The reaction was listed by rule, so the same pair may react faster in another way, and its molecules may never have been made. Each is taken as a monomer, though some, such as BH3 and many of Al's, dimerise. Formulas show which atoms are joined, and no multiple bonds.", "method": {"program": "PySCF 2.15.1, in Gaussian basis sets with density fitting. Elements beyond Kr have scalar-relativistic core potentials, and lighter ones no relativity.", "search": "The learned potential OrbMol-v2 searched each molecule's shapes, conformers and spins. It sought the path from random guesses with the bonds half made, and by drawing the free molecules together, and followed each saddle down on both sides. Isomers of one complex are taken to interconvert freely.", "structures": "The lowest few forms of each molecule and the lowest path's saddles were relaxed in ωB97X-D3(BJ), in def2-TZVP with def2-SVP on C and H. So were that path's intermediates, and the reactants' complex and the deepest one where the potential binds them by over 34 kJ/mol, in one whole spin. That functional also gave the harmonic vibrations (by finite differences), the dipoles, the Mayer bond orders and the Hirshfeld charges, whose free atoms are spherical, spin-restricted Hartree–Fock ones.", "energies": "Single points on those structures in def2-TZVPD, with no counterpoise correction. ωB97M-V is the main method, and each molecule has the spin that is lowest in it. Open shells are unrestricted, and so is a singlet saddle, pair's complex or molecule with a partly filled d shell, where ωB97X-D3(BJ) finds that lower. Those states were tested for stability only in that functional, from which the others start. The d⁰ molecules of Cr, Ru and Os were tested too, unless a doubt says otherwise, but are taken as open shells only where all four functionals prefer that by 8 kJ/mol or more, since exact exchange favours it. Other singlet molecules are restricted and untested. r²SCAN has no exact exchange, and usually puts barriers too low. Spin–orbit coupling is left out, but for the levels of free O, OH and halogen atoms, which are from separate first-order PBE0 runs in our DFT code.", "thermal_terms": "Ideal gases at 1 bar, of rigid rotors with unscaled harmonic vibrations, each in one conformer. The entropy of modes under about 100 cm⁻¹ is damped by Grimme's formula. All the methods share these terms.", "rates": "Transition-state theory from the free reactants over each saddle, with Eckart's tunnelling. That is in series with their meeting, as hard spheres 5 Å across, and with the products' parting, by detailed balance with such a meeting (or for a single product, with its falling apart at kT/h). They're forward rates, in the limit of high pressure, with any complex in a steady state. An error of 10 kJ/mol changes one eightfold at 300 °C. The shared entropies' error can be tenfold too, and isn't in the spread."}, "known_errors": ["Against measurements on small molecules, ωB97M-V missed three of our five marks. Its reaction enthalpies are off by 7 kJ/mol on average (8%) in 27 cases with no transition metal, which passed, and by 20 (24%) in 14 with one, which missed. Its 16 rates of abstraction are off threefold on average, which passed. Its 12 other rates are off twentyfold, and their changes between like cases by 106%, which missed. The worst are its only two of transition metals: Ti(NMe2)4 with NH3 is ten million times too slow, for no known reason, and Fe(CO)4 with H2, which changes spin, 20,000 times too fast. Its 20 activation energies are off by 7 kJ/mol (42%), which missed. In that order CCSD(T), which lacks that Ti case, is off by 6%, 16%, elevenfold, eightfold and 21%. Four more cases have no calculated rate. Nearly all the rates are of silanes and germanes, and none is of Mo, W, Ru, Rh or Ir, nor of an exchange between centres, a silylation, an addition to an oxo or a transfer of O.", "In 47 random cases with a rate, most of them small, a separate search from other random starts gave one over ten times higher in 1 (2%), by 300,000 times, and over ten times lower in 2.", "DFT refines only the potential's lowest saddle for a stage, unless that fails. "], "molecules": {"Ru(EtCp)2": {"spin": "singlet", "reacting_bonds": ["Ru–C 2.16 Å, order 0.49; summed over that group's 5 donor atoms, 2.42"], "charges_e": ["Ru +0.30"], "dipole_D": 0.2, "symmetry_number": 2}, "N2H4": {"spin": "singlet", "reacting_bonds": ["H–N 1.02 Å, order 0.99"], "dipole_D": 2.04, "symmetry_number": 2}, "Ru(NH2NH)(EtCp)": {"spin": "singlet", "reacting_bonds": ["Ru–N 1.89 Å, order 0.66; summed over that group's 2 donor atoms, 1.02"], "charges_e": ["Ru +0.26"], "dipole_D": 2.65, "symmetry_number": 1}, "EtCpH": {"spin": "singlet", "reacting_bonds": ["H–C 1.11 Å, order 0.92"], "dipole_D": 0.76, "symmetry_number": 1}}, "reaction_enthalpy_at_298_K_kJ_mol": {"ωB97M-V": 236.5, "PW6B95-D3(BJ)": 236.0, "PBE0-D3(BJ)": 232.8, "r²SCAN-D4": 216.0, "range": "20.5 kJ/mol, 9% of their mean size", "signs": "agree"}, "of_which_zero_point_kJ_mol": -6.2, "reaction_entropy_at_298_K_J_mol_K": 44.7, "ωB97M-V_reaction_free_energy_at_1_bar_kJ_mol": {"100 °C": 220.0, "200 °C": 215.7, "300 °C": 211.5, "400 °C": 207.3}, "paths": [{"whole_spin": "singlet", "tries": 248, "path": "The lowest found. A lower one may exist.", "stages": [{"saddle_between": "the reactants' complex and the products' complex, by descents on the potential, whose saddle is like this one", "imaginary_mode_cm-1": "1559i", "enthalpy_over_the_free_reactants_at_298_K_kJ_mol": {"ωB97M-V": 199.9, "PW6B95-D3(BJ)": 201.3, "PBE0-D3(BJ)": 179.2, "r²SCAN-D4": 157.9, "range": "43.4 kJ/mol, 24% of their mean size", "signs": "agree"}, "of_which_zero_point_kJ_mol": -10.4, "entropy_at_298_K_J_mol_K": -175.8, "parting": ["Ru–C 2.34 Å, order 0.45; summed over that group's 5 donor atoms, 0.97", "H–N 1.30 Å, order 0.37"], "forming": ["Ru–N 2.06 Å, order 0.50; summed over that group's 2 donor atoms, 0.93", "H–C 1.41 Å, order 0.52"], "charge_on_the_first_reactants_atoms_e": -0.15, "structure_Å": "Ru 0.00 0.00 0.00; C -0.98 1.80 -4.90; H 0.02 2.04 -4.49; H -1.06 2.30 -5.88; H -1.02 0.71 -5.07; C -2.09 2.25 -3.95; H -2.04 3.34 -3.81; H -3.07 2.06 -4.44; C -2.07 1.57 -2.61; C -1.98 2.17 -1.38; H -1.87 3.24 -1.20; C -2.01 1.15 -0.34; H -2.26 1.37 0.70; C -2.18 -0.10 -0.98; H -2.55 -1.01 -0.51; C -2.12 0.11 -2.43; H -2.64 -0.54 -3.13; C 0.13 -3.60 -0.47; H 1.23 -3.57 -0.56; H -0.19 -4.63 -0.67; H -0.29 -2.94 -1.25; C -0.33 -3.13 0.91; H -1.43 -3.17 0.97; H 0.05 -3.82 1.68; C 0.11 -1.73 1.25; C -0.69 -0.72 1.88; H -1.75 -0.83 2.12; C 0.11 0.45 2.12; H -0.22 1.37 2.61; C 1.42 0.16 1.64; H 2.27 0.85 1.65; C 1.44 -1.16 1.10; H 2.31 -1.67 0.69; N 0.42 -0.31 -1.99; H 1.22 -0.83 -2.35; H -0.76 -0.22 -2.54; N 0.78 1.02 -1.66; H 0.16 1.69 -2.12; H 1.76 1.24 -1.79"}], "lowest_complexes_found": [{"what": "the products' complex", "enthalpy_over_the_free_reactants_at_298_K_kJ_mol": {"ωB97M-V": 127.1, "PW6B95-D3(BJ)": 132.5, "PBE0-D3(BJ)": 116.4, "r²SCAN-D4": 93.8, "range": "38.7 kJ/mol, 33% of their mean size", "signs": "agree"}, "entropy_at_298_K_J_mol_K": -174.0, "parting": ["Ru–C 2.13 Å, order 0.68; summed over that group's 5 donor atoms, 1.41", "H–N 2.46 Å, order 0.00"], "forming": ["Ru–N 2.05 Å, order 0.51; summed over that group's 2 donor atoms, 1.24", "H–C 1.10 Å, order 0.90"], "charge_on_the_first_reactants_atoms_e": 0.0}]}], "rates": {"°C": [100, 200, 300, 400], "log10_rate_constant_cm3_per_molecule_and_s": {"ωB97M-V": [-43.6, -37.5, -33.6, -30.7], "PW6B95-D3(BJ)": [-43.8, -37.7, -33.7, -30.8], "PBE0-D3(BJ)": [-40.8, -35.3, -31.7, -29.1], "r²SCAN-D4": [-37.9, -32.9, -29.7, -27.5], "range": [5.9, 4.8, 4.0, 3.3]}, "ωB97M-V_log10_chance_per_collision": [-34.2, -28.2, -24.3, -21.5], "ωB97M-V_limited_at_300_°C_by": "a saddle", "ωB97M-V_tunnelling_factor_at_the_highest_saddle": [1.0, 1.0, 1.0, 1.0]}, "doubts": ["Some of these results are doubtful; see the notes after them."], "notes_on_the_results": {"doubts": ["On the potential the singlet saddle's descent towards the reactants stops in a strained form, about 164 kJ/mol over them. The way between the two wasn't sought, so the barrier may be higher."]}, "run_times": ["search over shapes, conformers and spins, with the learned potential OrbMol-v2 (33 atoms): 310 s on 16 vCPUs (AMD EPYC).", "ωB97X-D3(BJ) relaxations and vibrations, and single points in four functionals, in PySCF, 2 runs (22 to 33 atoms): 4,807 to 6,346 s each on 16 vCPUs (AMD EPYC).", "search over shapes, conformers and spins, with the learned potential OrbMol-v2, 3 runs (6 to 22 atoms): 16 to 192 s each on 4 vCPUs (AMD EPYC).", "ωB97X-D3(BJ) relaxations and vibrations, and single points in four functionals, in PySCF, 2 runs (6 to 17 atoms): 35 to 633 s each on 4 vCPUs (AMD EPYC).", "search for a reaction's path, with the learned potential OrbMol-v2, 2 runs (39 atoms): 2,347 to 5,078 s each on 16 vCPUs (AMD EPYC, Intel Xeon).", "ωB97X-D3(BJ) saddle search and vibrations, and single points in four functionals, in PySCF (39 atoms): 8,644 s on 16 vCPUs (AMD EPYC).", "ωB97X-D3(BJ) relaxation of a complex, its vibrations, and single points in four functionals, in PySCF (39 atoms): 12,541 s on 16 vCPUs (AMD EPYC)."]}